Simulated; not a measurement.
{"series": "Diffusion of In along grain boundaries of Cu (fcc)", "what_changes": "the boundary", "about": "These values are gathered from the members' own records, and the series may have further members that aren't given here. A pair of members is compared in the methods that have both. The methods disagree on it if two put it in opposite orders, each by more than any stated margin, and it's otherwise too close to tell if one is within that margin. Signs are counted likewise. A percentage is null where the mean size is within the margin. Agreement between methods doesn't show that they're right.", "quantities": [{"quantity": "activation energy in the easiest direction, in eV", "methods_and_checks": ["r²SCAN forms and saddles in the DFT code, from a learned potential's search, with the other methods as single points on those structures, scaled to their own lattices. They're at 0 K, with one defect in a small periodic cell. Each activation energy counts from the lowest state in its own cell, so a boundary that binds the mover can have a higher one than the crystal and still carry more. H, B, C, N and O were made to travel only as interstitials. This sort missed its lab check, of activation energies in metals. Differences between guests in one metal were off by 0.41 eV, or 148% of their measured size. Differences between metals' self-diffusion were off by 0.50 eV, or 54% of their measured size. Most guests' measurements are of the triple product, which includes segregation, and were compared with the route's top over the guest in the perfect crystal. The median of three of our higher-energy boundaries stood for a polycrystal. Each was taken in its easiest direction, though a real polycrystal needs the harder ones too."], "members": [{"member": "Σ3 (111)[1-10] symmetric tilt boundary", "r²SCAN": 1.67, "PBEsol": 1.77, "RPBE": 1.43}, {"member": "Σ11 (113)[1-10] symmetric tilt boundary", "r²SCAN": 1.35, "PBEsol": 1.43, "RPBE": 1.15}, {"member": "Σ3 (112)[1-10] symmetric tilt boundary", "note": "For In as an interstitial, or on a site beside an interstitial Cu atom, at the boundary: in this narrow cell it can travel through its periodic image, by a closed row of displaced atoms or by leaving a part of itself behind, which is no lone defect's route. Such forms, and the hops whose proposed paths do so, were set aside. ", "r²SCAN": 1.06, "PBEsol": 1.15, "RPBE": 0.92}, {"member": "Σ9 (114)[1-10] symmetric tilt boundary", "note": "For In as an interstitial, or on a site beside an interstitial Cu atom, at the boundary: in this narrow cell it can travel through its periodic image, by a closed row of displaced atoms or by leaving a part of itself behind, which is no lone defect's route. Such forms, and the hops whose proposed paths do so, were set aside. For In as an interstitial, or on a site beside an interstitial Cu atom, at the boundary: the host can rebuild around it into a structure that is 0.28 eV lower in r²SCAN, at the relaxations' settings. That was set aside, so its forms here are only metastable, and a route through rebuilt ones might have a lower top.", "r²SCAN": 1.39, "PBEsol": 1.53, "RPBE": 1.19}, {"member": "Σ9 (111)/(-1-15)[1-10] asymmetric tilt boundary", "note": "For In in place of Cu, with one Cu vacancy, at the boundary: the host can rebuild around it into a structure that is 0.76 eV lower in r²SCAN, at the relaxations' settings. That was set aside, so its forms here are only metastable, and a route through rebuilt ones might have a lower top. ", "r²SCAN": 1.26, "PBEsol": 1.37, "RPBE": 1.08}, {"member": "Σ27 (115)[1-10] symmetric tilt boundary", "r²SCAN": 1.37, "PBEsol": 1.5, "RPBE": 1.18}, {"member": "Σ5 (001) twist boundary", "note": "For In in place of Cu, with one Cu vacancy, at the boundary: at its highest point in either direction the two sides have sheared by 0.4 Å, which one defect couldn't do to a wide boundary, so that barrier may depend on the cell's width. For In in place of Cu, with one Cu vacancy, at the boundary: its highest hop along [310] moves 4 atoms at once, by 6.7 Å in all, in a cell only 8.0 Å wide, so its barrier may depend on that width. ", "r²SCAN": 0.87, "PBEsol": 0.91, "RPBE": 0.73}, {"member": "Σ13 (320)[001] symmetric tilt boundary", "note": "For In in place of Cu, with one Cu vacancy, at the boundary: its highest hop along [001] moves 4 atoms at once, by 9.1 Å in all, in a cell only 8.4 Å wide, so its barrier may depend on that width.", "r²SCAN": 1.35, "PBEsol": 1.41, "RPBE": 1.14}, {"member": "Σ9 (221)[1-10] symmetric tilt boundary", "r²SCAN": 0.87, "PBEsol": 0.87, "RPBE": 0.76}, {"member": "Σ19 (331)[1-10] symmetric tilt boundary", "note": "For In in place of Cu, with one Cu vacancy, at the boundary: in this narrow cell it can travel through its periodic image, by a closed row of displaced atoms or by leaving a part of itself behind, which is no lone defect's route. Such forms, and the hops whose proposed paths do so, were set aside. For In as an interstitial, or on a site beside an interstitial Cu atom, at the boundary: in this narrow cell it can travel through its periodic image, by a closed row of displaced atoms or by leaving a part of itself behind, which is no lone defect's route. Such forms, and the hops whose proposed paths do so, were set aside. ", "r²SCAN": 0.97, "PBEsol": 1.01, "RPBE": 0.84}, {"member": "Σ13 (431)[-111] symmetric tilt boundary", "r²SCAN": 1.46, "PBEsol": 1.55, "RPBE": 1.27}, {"member": "Σ13 (510)[001] symmetric tilt boundary", "r²SCAN": 1.27, "PBEsol": 1.32, "RPBE": 1.1}, {"member": "Σ7 (321)[-111] symmetric tilt boundary", "r²SCAN": 1.29, "PBEsol": 1.35, "RPBE": 1.09}, {"member": "Σ5 (310)[001] symmetric tilt boundary", "r²SCAN": 1.6, "PBEsol": 1.62, "RPBE": 1.37}, {"member": "Σ17 (410)[001] symmetric tilt boundary", "note": "For In as an interstitial, or on a site beside an interstitial Cu atom, at the boundary: in this narrow cell it can travel through its periodic image, by a closed row of displaced atoms or by leaving a part of itself behind, which is no lone defect's route. Such forms, and the hops whose proposed paths do so, were set aside. For In as an interstitial, or on a site beside an interstitial Cu atom, at the boundary: its highest hop along [001] moves 4 atoms at once, by 8.7 Å in all, in a cell only 9.1 Å wide, so its barrier may depend on that width.", "r²SCAN": 1.42, "PBEsol": 1.47, "RPBE": 1.23}, {"member": "Σ5 (210)[001] symmetric tilt boundary", "note": "For In in place of Cu, with one Cu vacancy, at the boundary: its highest hop along [001] moves 4 atoms at once, by 7.2 Å in all, in a cell only 8.8 Å wide, so its barrier may depend on that width.", "r²SCAN": 1.38, "PBEsol": 1.41, "RPBE": 1.18}], "agreement": {"margin": 0.05, "all methods": {"on_each_member's_sign": {"agree": 16, "disagree": 0}, "on_each_pair's_order": {"agree": 94, "disagree": 0, "too_close_to_tell": 26}}, "PBEsol against r²SCAN": {"on_each_member's_sign": {"agree": 16, "disagree": 0}, "on_each_pair's_order": {"agree": 97, "disagree": 0, "too_close_to_tell": 23}, "mean_difference": 0.0681, "mean_absolute_difference_as_percent_of_the_mean_size": 5.3, "mean_absolute_difference_in_changes_between_members_as_percent_of_their_mean_size": 17.6}, "RPBE against r²SCAN": {"on_each_member's_sign": {"agree": 16, "disagree": 0}, "on_each_pair's_order": {"agree": 99, "disagree": 0, "too_close_to_tell": 21}, "mean_difference": -0.182, "mean_absolute_difference_as_percent_of_the_mean_size": 14.2, "mean_absolute_difference_in_changes_between_members_as_percent_of_their_mean_size": 15.4}}}, {"quantity": "segregation energy of the lowest state, in eV (negative where it's bound)", "methods_and_checks": ["r²SCAN forms and saddles in the DFT code, from a learned potential's search, with the other methods as single points on those structures, scaled to their own lattices. They're at 0 K, with one defect in a small periodic cell. Each activation energy counts from the lowest state in its own cell, so a boundary that binds the mover can have a higher one than the crystal and still carry more. H, B, C, N and O were made to travel only as interstitials. This sort missed its lab check, of activation energies in metals. Differences between guests in one metal were off by 0.41 eV, or 148% of their measured size. Differences between metals' self-diffusion were off by 0.50 eV, or 54% of their measured size. Most guests' measurements are of the triple product, which includes segregation, and were compared with the route's top over the guest in the perfect crystal. The median of three of our higher-energy boundaries stood for a polycrystal. Each was taken in its easiest direction, though a real polycrystal needs the harder ones too."], "members": [{"member": "Σ3 (111)[1-10] symmetric tilt boundary", "r²SCAN": 0.01, "PBEsol": 0.0, "RPBE": 0.01}, {"member": "Σ11 (113)[1-10] symmetric tilt boundary", "r²SCAN": -0.38, "PBEsol": -0.39, "RPBE": -0.31}, {"member": "Σ3 (112)[1-10] symmetric tilt boundary", "note": "For In as an interstitial, or on a site beside an interstitial Cu atom, at the boundary: in this narrow cell it can travel through its periodic image, by a closed row of displaced atoms or by leaving a part of itself behind, which is no lone defect's route. Such forms, and the hops whose proposed paths do so, were set aside. ", "r²SCAN": -0.37, "PBEsol": -0.36, "RPBE": -0.31}, {"member": "Σ9 (114)[1-10] symmetric tilt boundary", "note": "For In as an interstitial, or on a site beside an interstitial Cu atom, at the boundary: in this narrow cell it can travel through its periodic image, by a closed row of displaced atoms or by leaving a part of itself behind, which is no lone defect's route. Such forms, and the hops whose proposed paths do so, were set aside. For In as an interstitial, or on a site beside an interstitial Cu atom, at the boundary: the host can rebuild around it into a structure that is 0.28 eV lower in r²SCAN, at the relaxations' settings. That was set aside, so its forms here are only metastable, and a route through rebuilt ones might have a lower top.", "r²SCAN": -0.62, "PBEsol": -0.63, "RPBE": -0.52}, {"member": "Σ9 (111)/(-1-15)[1-10] asymmetric tilt boundary", "note": "For In in place of Cu, with one Cu vacancy, at the boundary: the host can rebuild around it into a structure that is 0.76 eV lower in r²SCAN, at the relaxations' settings. That was set aside, so its forms here are only metastable, and a route through rebuilt ones might have a lower top. ", "r²SCAN": -0.65, "PBEsol": -0.65, "RPBE": -0.55}, {"member": "Σ27 (115)[1-10] symmetric tilt boundary", "r²SCAN": -0.65, "PBEsol": -0.65, "RPBE": -0.54}, {"member": "Σ5 (001) twist boundary", "note": "For In in place of Cu, with one Cu vacancy, at the boundary: at its highest point in either direction the two sides have sheared by 0.4 Å, which one defect couldn't do to a wide boundary, so that barrier may depend on the cell's width. For In in place of Cu, with one Cu vacancy, at the boundary: its highest hop along [310] moves 4 atoms at once, by 6.7 Å in all, in a cell only 8.0 Å wide, so its barrier may depend on that width. ", "r²SCAN": -0.7, "PBEsol": -0.72, "RPBE": -0.6}, {"member": "Σ13 (320)[001] symmetric tilt boundary", "note": "For In in place of Cu, with one Cu vacancy, at the boundary: its highest hop along [001] moves 4 atoms at once, by 9.1 Å in all, in a cell only 8.4 Å wide, so its barrier may depend on that width.", "r²SCAN": -0.96, "PBEsol": -0.96, "RPBE": -0.81}, {"member": "Σ9 (221)[1-10] symmetric tilt boundary", "r²SCAN": -0.46, "PBEsol": -0.48, "RPBE": -0.41}, {"member": "Σ19 (331)[1-10] symmetric tilt boundary", "note": "For In in place of Cu, with one Cu vacancy, at the boundary: in this narrow cell it can travel through its periodic image, by a closed row of displaced atoms or by leaving a part of itself behind, which is no lone defect's route. Such forms, and the hops whose proposed paths do so, were set aside. For In as an interstitial, or on a site beside an interstitial Cu atom, at the boundary: in this narrow cell it can travel through its periodic image, by a closed row of displaced atoms or by leaving a part of itself behind, which is no lone defect's route. Such forms, and the hops whose proposed paths do so, were set aside. ", "r²SCAN": -0.52, "PBEsol": -0.51, "RPBE": -0.46}, {"member": "Σ13 (431)[-111] symmetric tilt boundary", "r²SCAN": -0.92, "PBEsol": -0.94, "RPBE": -0.78}, {"member": "Σ13 (510)[001] symmetric tilt boundary", "r²SCAN": -1.2, "PBEsol": -1.22, "RPBE": -1.02}, {"member": "Σ7 (321)[-111] symmetric tilt boundary", "r²SCAN": -0.77, "PBEsol": -0.79, "RPBE": -0.66}, {"member": "Σ5 (310)[001] symmetric tilt boundary", "r²SCAN": -1.05, "PBEsol": -1.07, "RPBE": -0.89}, {"member": "Σ17 (410)[001] symmetric tilt boundary", "note": "For In as an interstitial, or on a site beside an interstitial Cu atom, at the boundary: in this narrow cell it can travel through its periodic image, by a closed row of displaced atoms or by leaving a part of itself behind, which is no lone defect's route. Such forms, and the hops whose proposed paths do so, were set aside. For In as an interstitial, or on a site beside an interstitial Cu atom, at the boundary: its highest hop along [001] moves 4 atoms at once, by 8.7 Å in all, in a cell only 9.1 Å wide, so its barrier may depend on that width.", "r²SCAN": -1.13, "PBEsol": -1.16, "RPBE": -0.96}, {"member": "Σ5 (210)[001] symmetric tilt boundary", "note": "For In in place of Cu, with one Cu vacancy, at the boundary: its highest hop along [001] moves 4 atoms at once, by 7.2 Å in all, in a cell only 8.8 Å wide, so its barrier may depend on that width.", "r²SCAN": -0.91, "PBEsol": -0.95, "RPBE": -0.8}], "agreement": {"margin": 0.05, "all methods": {"on_each_member's_sign": {"agree": 15, "disagree": 0, "too_close_to_tell": 1}, "on_each_pair's_order": {"agree": 110, "disagree": 0, "too_close_to_tell": 10}}, "PBEsol against r²SCAN": {"on_each_member's_sign": {"agree": 15, "disagree": 0, "too_close_to_tell": 1}, "on_each_pair's_order": {"agree": 110, "disagree": 0, "too_close_to_tell": 10}, "mean_difference": -0.0125, "mean_absolute_difference_as_percent_of_the_mean_size": 2.1, "mean_absolute_difference_in_changes_between_members_as_percent_of_their_mean_size": 4.3}, "RPBE against r²SCAN": {"on_each_member's_sign": {"agree": 15, "disagree": 0, "too_close_to_tell": 1}, "on_each_pair's_order": {"agree": 110, "disagree": 0, "too_close_to_tell": 10}, "mean_difference": 0.104, "mean_absolute_difference_as_percent_of_the_mean_size": 14.8, "mean_absolute_difference_in_changes_between_members_as_percent_of_their_mean_size": 15.1}}}, {"quantity": "activation energy in the easiest direction less the perfect crystal's, in eV", "methods_and_checks": ["r²SCAN forms and saddles in the DFT code, from a learned potential's search, with the other methods as single points on those structures, scaled to their own lattices. They're at 0 K, with one defect in a small periodic cell. Each activation energy counts from the lowest state in its own cell, so a boundary that binds the mover can have a higher one than the crystal and still carry more. H, B, C, N and O were made to travel only as interstitials. This sort missed its lab check, of activation energies in metals. Differences between guests in one metal were off by 0.41 eV, or 148% of their measured size. Differences between metals' self-diffusion were off by 0.50 eV, or 54% of their measured size. Most guests' measurements are of the triple product, which includes segregation, and were compared with the route's top over the guest in the perfect crystal. The median of three of our higher-energy boundaries stood for a polycrystal. Each was taken in its easiest direction, though a real polycrystal needs the harder ones too."], "members": [{"member": "Σ3 (111)[1-10] symmetric tilt boundary", "r²SCAN": -0.03, "PBEsol": -0.02, "RPBE": -0.03}, {"member": "Σ11 (113)[1-10] symmetric tilt boundary", "r²SCAN": -0.35, "PBEsol": -0.36, "RPBE": -0.32}, {"member": "Σ3 (112)[1-10] symmetric tilt boundary", "note": "For In as an interstitial, or on a site beside an interstitial Cu atom, at the boundary: in this narrow cell it can travel through its periodic image, by a closed row of displaced atoms or by leaving a part of itself behind, which is no lone defect's route. Such forms, and the hops whose proposed paths do so, were set aside. ", "r²SCAN": -0.63, "PBEsol": -0.64, "RPBE": -0.55}, {"member": "Σ9 (114)[1-10] symmetric tilt boundary", "note": "For In as an interstitial, or on a site beside an interstitial Cu atom, at the boundary: in this narrow cell it can travel through its periodic image, by a closed row of displaced atoms or by leaving a part of itself behind, which is no lone defect's route. Such forms, and the hops whose proposed paths do so, were set aside. For In as an interstitial, or on a site beside an interstitial Cu atom, at the boundary: the host can rebuild around it into a structure that is 0.28 eV lower in r²SCAN, at the relaxations' settings. That was set aside, so its forms here are only metastable, and a route through rebuilt ones might have a lower top.", "r²SCAN": -0.3, "PBEsol": -0.27, "RPBE": -0.28}, {"member": "Σ9 (111)/(-1-15)[1-10] asymmetric tilt boundary", "note": "For In in place of Cu, with one Cu vacancy, at the boundary: the host can rebuild around it into a structure that is 0.76 eV lower in r²SCAN, at the relaxations' settings. That was set aside, so its forms here are only metastable, and a route through rebuilt ones might have a lower top. ", "r²SCAN": -0.44, "PBEsol": -0.42, "RPBE": -0.38}, {"member": "Σ27 (115)[1-10] symmetric tilt boundary", "r²SCAN": -0.32, "PBEsol": -0.3, "RPBE": -0.29}, {"member": "Σ5 (001) twist boundary", "note": "For In in place of Cu, with one Cu vacancy, at the boundary: at its highest point in either direction the two sides have sheared by 0.4 Å, which one defect couldn't do to a wide boundary, so that barrier may depend on the cell's width. For In in place of Cu, with one Cu vacancy, at the boundary: its highest hop along [310] moves 4 atoms at once, by 6.7 Å in all, in a cell only 8.0 Å wide, so its barrier may depend on that width. ", "r²SCAN": -0.82, "PBEsol": -0.89, "RPBE": -0.73}, {"member": "Σ13 (320)[001] symmetric tilt boundary", "note": "For In in place of Cu, with one Cu vacancy, at the boundary: its highest hop along [001] moves 4 atoms at once, by 9.1 Å in all, in a cell only 8.4 Å wide, so its barrier may depend on that width.", "r²SCAN": -0.34, "PBEsol": -0.38, "RPBE": -0.32}, {"member": "Σ9 (221)[1-10] symmetric tilt boundary", "r²SCAN": -0.82, "PBEsol": -0.92, "RPBE": -0.71}, {"member": "Σ19 (331)[1-10] symmetric tilt boundary", "note": "For In in place of Cu, with one Cu vacancy, at the boundary: in this narrow cell it can travel through its periodic image, by a closed row of displaced atoms or by leaving a part of itself behind, which is no lone defect's route. Such forms, and the hops whose proposed paths do so, were set aside. For In as an interstitial, or on a site beside an interstitial Cu atom, at the boundary: in this narrow cell it can travel through its periodic image, by a closed row of displaced atoms or by leaving a part of itself behind, which is no lone defect's route. Such forms, and the hops whose proposed paths do so, were set aside. ", "r²SCAN": -0.72, "PBEsol": -0.78, "RPBE": -0.63}, {"member": "Σ13 (431)[-111] symmetric tilt boundary", "r²SCAN": -0.23, "PBEsol": -0.24, "RPBE": -0.2}, {"member": "Σ13 (510)[001] symmetric tilt boundary", "r²SCAN": -0.42, "PBEsol": -0.47, "RPBE": -0.36}, {"member": "Σ7 (321)[-111] symmetric tilt boundary", "r²SCAN": -0.41, "PBEsol": -0.45, "RPBE": -0.38}, {"member": "Σ5 (310)[001] symmetric tilt boundary", "r²SCAN": -0.09, "PBEsol": -0.18, "RPBE": -0.1}, {"member": "Σ17 (410)[001] symmetric tilt boundary", "note": "For In as an interstitial, or on a site beside an interstitial Cu atom, at the boundary: in this narrow cell it can travel through its periodic image, by a closed row of displaced atoms or by leaving a part of itself behind, which is no lone defect's route. Such forms, and the hops whose proposed paths do so, were set aside. For In as an interstitial, or on a site beside an interstitial Cu atom, at the boundary: its highest hop along [001] moves 4 atoms at once, by 8.7 Å in all, in a cell only 9.1 Å wide, so its barrier may depend on that width.", "r²SCAN": -0.28, "PBEsol": -0.33, "RPBE": -0.24}, {"member": "Σ5 (210)[001] symmetric tilt boundary", "note": "For In in place of Cu, with one Cu vacancy, at the boundary: its highest hop along [001] moves 4 atoms at once, by 7.2 Å in all, in a cell only 8.8 Å wide, so its barrier may depend on that width.", "r²SCAN": -0.31, "PBEsol": -0.39, "RPBE": -0.29}], "agreement": {"margin": 0.05, "all methods": {"on_each_member's_sign": {"agree": 15, "disagree": 0, "too_close_to_tell": 1}, "on_each_pair's_order": {"agree": 95, "disagree": 0, "too_close_to_tell": 25}}, "PBEsol against r²SCAN": {"on_each_member's_sign": {"agree": 15, "disagree": 0, "too_close_to_tell": 1}, "on_each_pair's_order": {"agree": 97, "disagree": 0, "too_close_to_tell": 23}, "mean_difference": -0.0331, "mean_absolute_difference_as_percent_of_the_mean_size": 10.6, "mean_absolute_difference_in_changes_between_members_as_percent_of_their_mean_size": 18.5}, "RPBE against r²SCAN": {"on_each_member's_sign": {"agree": 15, "disagree": 0, "too_close_to_tell": 1}, "on_each_pair's_order": {"agree": 100, "disagree": 0, "too_close_to_tell": 20}, "mean_difference": 0.0437, "mean_absolute_difference_as_percent_of_the_mean_size": 11.1, "mean_absolute_difference_in_changes_between_members_as_percent_of_their_mean_size": 15.0}}}, {"quantity": "activation energy of that mover's dilute flux in the easiest direction less the perfect crystal's, in eV (with the segregation energy counted)", "methods_and_checks": ["r²SCAN forms and saddles in the DFT code, from a learned potential's search, with the other methods as single points on those structures, scaled to their own lattices. They're at 0 K, with one defect in a small periodic cell. Each activation energy counts from the lowest state in its own cell, so a boundary that binds the mover can have a higher one than the crystal and still carry more. H, B, C, N and O were made to travel only as interstitials. This sort missed its lab check, of activation energies in metals. Differences between guests in one metal were off by 0.41 eV, or 148% of their measured size. Differences between metals' self-diffusion were off by 0.50 eV, or 54% of their measured size. Most guests' measurements are of the triple product, which includes segregation, and were compared with the route's top over the guest in the perfect crystal. The median of three of our higher-energy boundaries stood for a polycrystal. Each was taken in its easiest direction, though a real polycrystal needs the harder ones too."], "members": [{"member": "Σ3 (111)[1-10] symmetric tilt boundary", "r²SCAN": -0.02, "PBEsol": -0.02, "RPBE": -0.02}, {"member": "Σ11 (113)[1-10] symmetric tilt boundary", "r²SCAN": -0.73, "PBEsol": -0.75, "RPBE": -0.62}, {"member": "Σ3 (112)[1-10] symmetric tilt boundary", "note": "For In as an interstitial, or on a site beside an interstitial Cu atom, at the boundary: in this narrow cell it can travel through its periodic image, by a closed row of displaced atoms or by leaving a part of itself behind, which is no lone defect's route. Such forms, and the hops whose proposed paths do so, were set aside. ", "r²SCAN": -1.0, "PBEsol": -1.01, "RPBE": -0.86}, {"member": "Σ9 (114)[1-10] symmetric tilt boundary", "note": "For In as an interstitial, or on a site beside an interstitial Cu atom, at the boundary: in this narrow cell it can travel through its periodic image, by a closed row of displaced atoms or by leaving a part of itself behind, which is no lone defect's route. Such forms, and the hops whose proposed paths do so, were set aside. For In as an interstitial, or on a site beside an interstitial Cu atom, at the boundary: the host can rebuild around it into a structure that is 0.28 eV lower in r²SCAN, at the relaxations' settings. That was set aside, so its forms here are only metastable, and a route through rebuilt ones might have a lower top.", "r²SCAN": -0.92, "PBEsol": -0.9, "RPBE": -0.79}, {"member": "Σ9 (111)/(-1-15)[1-10] asymmetric tilt boundary", "note": "For In in place of Cu, with one Cu vacancy, at the boundary: the host can rebuild around it into a structure that is 0.76 eV lower in r²SCAN, at the relaxations' settings. That was set aside, so its forms here are only metastable, and a route through rebuilt ones might have a lower top. ", "r²SCAN": -1.08, "PBEsol": -1.07, "RPBE": -0.93}, {"member": "Σ27 (115)[1-10] symmetric tilt boundary", "r²SCAN": -0.97, "PBEsol": -0.95, "RPBE": -0.83}, {"member": "Σ5 (001) twist boundary", "note": "For In in place of Cu, with one Cu vacancy, at the boundary: at its highest point in either direction the two sides have sheared by 0.4 Å, which one defect couldn't do to a wide boundary, so that barrier may depend on the cell's width. For In in place of Cu, with one Cu vacancy, at the boundary: its highest hop along [310] moves 4 atoms at once, by 6.7 Å in all, in a cell only 8.0 Å wide, so its barrier may depend on that width. ", "r²SCAN": -1.53, "PBEsol": -1.6, "RPBE": -1.33}, {"member": "Σ13 (320)[001] symmetric tilt boundary", "note": "For In in place of Cu, with one Cu vacancy, at the boundary: its highest hop along [001] moves 4 atoms at once, by 9.1 Å in all, in a cell only 8.4 Å wide, so its barrier may depend on that width.", "r²SCAN": -1.3, "PBEsol": -1.34, "RPBE": -1.13}, {"member": "Σ9 (221)[1-10] symmetric tilt boundary", "r²SCAN": -1.29, "PBEsol": -1.4, "RPBE": -1.12}, {"member": "Σ19 (331)[1-10] symmetric tilt boundary", "note": "For In in place of Cu, with one Cu vacancy, at the boundary: in this narrow cell it can travel through its periodic image, by a closed row of displaced atoms or by leaving a part of itself behind, which is no lone defect's route. Such forms, and the hops whose proposed paths do so, were set aside. For In as an interstitial, or on a site beside an interstitial Cu atom, at the boundary: in this narrow cell it can travel through its periodic image, by a closed row of displaced atoms or by leaving a part of itself behind, which is no lone defect's route. Such forms, and the hops whose proposed paths do so, were set aside. ", "r²SCAN": -1.24, "PBEsol": -1.3, "RPBE": -1.09}, {"member": "Σ13 (431)[-111] symmetric tilt boundary", "r²SCAN": -1.15, "PBEsol": -1.18, "RPBE": -0.98}, {"member": "Σ13 (510)[001] symmetric tilt boundary", "r²SCAN": -1.62, "PBEsol": -1.69, "RPBE": -1.38}, {"member": "Σ7 (321)[-111] symmetric tilt boundary", "r²SCAN": -1.18, "PBEsol": -1.24, "RPBE": -1.04}, {"member": "Σ5 (310)[001] symmetric tilt boundary", "r²SCAN": -1.15, "PBEsol": -1.25, "RPBE": -0.98}, {"member": "Σ17 (410)[001] symmetric tilt boundary", "note": "For In as an interstitial, or on a site beside an interstitial Cu atom, at the boundary: in this narrow cell it can travel through its periodic image, by a closed row of displaced atoms or by leaving a part of itself behind, which is no lone defect's route. Such forms, and the hops whose proposed paths do so, were set aside. For In as an interstitial, or on a site beside an interstitial Cu atom, at the boundary: its highest hop along [001] moves 4 atoms at once, by 8.7 Å in all, in a cell only 9.1 Å wide, so its barrier may depend on that width.", "r²SCAN": -1.41, "PBEsol": -1.48, "RPBE": -1.2}, {"member": "Σ5 (210)[001] symmetric tilt boundary", "note": "For In in place of Cu, with one Cu vacancy, at the boundary: its highest hop along [001] moves 4 atoms at once, by 7.2 Å in all, in a cell only 8.8 Å wide, so its barrier may depend on that width.", "r²SCAN": -1.22, "PBEsol": -1.34, "RPBE": -1.09}], "agreement": {"margin": 0.05, "all methods": {"on_each_member's_sign": {"agree": 15, "disagree": 0, "too_close_to_tell": 1}, "on_each_pair's_order": {"agree": 103, "disagree": 0, "too_close_to_tell": 17}}, "PBEsol against r²SCAN": {"on_each_member's_sign": {"agree": 15, "disagree": 0, "too_close_to_tell": 1}, "on_each_pair's_order": {"agree": 108, "disagree": 0, "too_close_to_tell": 12}, "mean_difference": -0.0444, "mean_absolute_difference_as_percent_of_the_mean_size": 4.5, "mean_absolute_difference_in_changes_between_members_as_percent_of_their_mean_size": 14.0}, "RPBE against r²SCAN": {"on_each_member's_sign": {"agree": 15, "disagree": 0, "too_close_to_tell": 1}, "on_each_pair's_order": {"agree": 104, "disagree": 0, "too_close_to_tell": 16}, "mean_difference": 0.151, "mean_absolute_difference_as_percent_of_the_mean_size": 13.6, "mean_absolute_difference_in_changes_between_members_as_percent_of_their_mean_size": 14.1}}}]}